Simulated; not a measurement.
{"material": "Pm-3m TbHg(100) on I-4 ZnIn₂Se₄(100)", "family": "metals on semiconductors and insulators", "design": {"substrate": "ZnIn2Se4", "film": "TbHg", "fit": 1}, "method": "One abrupt interface between two stoichiometric slabs in vacuum, at 0 K, with the film strained to the substrate. Indices are on the axes of each space group's standard setting. Each crystal was relaxed beforehand in r²SCAN+rVV10 in VASP. The learned potential PET-MAD ranked its faces and endings, and with D3 chose the arrangement, and but for magnetic metals and some other magnets set the film's thinning and inner displacements and each slab's far face, which DFT holds as they are. r²SCAN+rVV10 in our DFT code (PAW, 480 eV, dipole correction) relaxed up to 6 Å on each side of the interface, and the same atoms of each slab alone, for up to three pairs of endings. The values are those of the pair with the highest work of separation less the cost of its two cuts, which is the potential's less what the bare slabs gain in DFT. Band edges are those of the unstrained bulk crystals in HSE06, plus any spin–orbit shift from r²SCAN in VASP, lined up by the atoms' potentials in each slab's middle, and followed to the interface along any field there.", "check_against_measurements": {"summary": "The barriers were compared with published measurements on 249 pairs, whatever face was measured and with a pair's two barriers related by its measured gap, and were 0.45 eV off for electrons and 0.53 for holes (root mean square), with the largest misses on wide gaps. Their differences between two substrates under one metal beat predicting none, though for electrons only narrowly without the gaps of over 5 eV, but those between two metals on one substrate didn't: they were 0.44 eV off against 0.38, though 70% of those measured at 0.2 eV or more had the right sign. The works were compared with those of 62 pairs, mostly from liquid drops on ceramics or glass and then raised by 28% (the median by which the solid metals' calculated surface energies exceed their liquids' measured surface tensions), and were 0.76 J/m² too high on average, most of all on nitrides, SiC and diamond, and their differences were worse than predicting none (1.04 against 0.54 J/m²). The dipole is unchecked. Where two metals' barriers were calculated to differ by 0.65 eV or more, the measured difference was typically a third of that, so a ranking of metals is the calculation's, and may not hold in real contacts. The 25 electron barriers that were calculated at 0.6 eV or less, with 1.5 eV or more for holes, were 0.5 eV too low on average. About a fifth of the library was added after this comparison: most of its magnets, ordered alloys and semimetals, every crystal of over 24 atoms, and those with Pr, Nd or a noble gas. Eleven electron barriers with those metals, seven of them Cr's, were then 0.77 eV off, or 0.43 without Cr on BN, which was 2.2 eV too low. Three more were stopped unfinished.", "properties": {"electron barrier": {"bar": "missed, with an error in a change of substrate of 0.63 eV, against a bar of 0.40 and 1.31 for predicting no change", "least_change_taken_as_resolved": "0.65 eV"}, "hole barrier": {"bar": "missed, with an error in a change of substrate of 0.80 eV, against a bar of 0.40 and 1.71 for predicting no change", "least_change_taken_as_resolved": "0.8 eV"}}, "failed": {"a barrier's change between two metals on one substrate": "an error of 0.44 eV, against a bar of 0.40 and 0.38 for predicting no change", "work of separation": "an error in a change of 1.04 J/m², against a bar of 0.45 and 0.54 for predicting no change"}}, "known_limit": "Against measurements of liquid metals on crystals with a gap, this method's works of separation did worse than predicting no change. They are those of ideal, clean faces, and can be many times the measured ones, above all on diamond, SiC and nitrides. Where our DFT code holds a lanthanide's 4f shell in the core, it uses pslibrary's PAW files with an added f projector. That projector was set by agreement with VASP, so a repeat in VASP isn't wholly independent. Our DFT code often warns that a k-mesh, which is shifted off Γ, lacks the crystal's symmetry. For 107 bulk crystals with that warning, the HSE06 gaps were within 0.1 eV of VASP's. Its effect on the slabs is untested.", "warnings": ["The 4f electrons of Tb are held in the core, as for a trivalent atom, by pslibrary's PAW files with an added f projector that was set by agreement with VASP.", "Nothing tests how far the two crystals would react in time, or whether this interface could be grown. Other faces, endings or oxygen contents can give very different values."], "caution": "Some of these results are doubtful; see the notes after them.", "substrate": {"formula": "ZnIn2Se4", "space_group": "I-4", "lattice_lengths_A": [5.704, 5.704, 11.548], "face": "(100)", "cells_in_the_ending": 1, "outer_planes_before_relaxing": "Se₂, ZnIn₂ at 1.6 Å, Se₃ at 3.0 Å (the cut goes through a plane of Se₃, and leaves it partly filled, with Se₂)", "on_the_relaxed_bare_face": "each element's outermost atom lies at a depth of 0.0 Å for Se, 1.3 Å for In and 2.0 Å for Zn", "hse06_gap_eV": 1.82, "r2scan_rvv10_gap_without_spin_orbit_coupling_eV": 1.47, "spin_orbit_coupling_included": true, "bare_ionisation_energy_eV": 6.76, "bare_electron_affinity_eV": 4.95}, "film": {"formula": "TbHg", "space_group": "Pm-3m", "lattice_lengths_A": [3.695, 3.695, 3.695], "face": "(100)", "cells_in_the_ending": 1, "outer_planes_before_relaxing": "Tb, Hg at 1.8 Å", "on_the_relaxed_bare_face": "each element's outermost atom lies at a depth of 0.0 Å for Tb and 1.7 Å for Hg", "note": "The lattice lengths are the unstrained crystal's, and the bare levels the strained film's.", "bare_work_function_eV": 3.33}, "fit": "10 cells of TbHg(100) on 2 of ZnIn₂Se₄(100), with [03-1] along [010], in 131.7 Å² and 192 atoms; the film is strained by −1.2% and −2.4% in the plane and +2.2% along its normal", "values": {"electron_barrier_eV": 0.08, "hole_barrier_eV": 1.74, "work_of_separation_J_per_m2": 2.47, "shortest_distance_across_A": 2.77, "interface_dipole_eV": -1.69}, "standard_errors": {"electron_barrier_eV": 0.2, "hole_barrier_eV": 0.2, "interface_dipole_eV": 0.2}, "definitions": {"electron_barrier_eV": "The substrate's conduction edge less the Fermi level.", "hole_barrier_eV": "The Fermi level less the substrate's valence edge.", "work_of_separation_J_per_m2": "The energy to part the interface into two relaxed slabs, with the film still strained.", "shortest_distance_across_A": "The shortest distance between an atom of the substrate and one of the film.", "interface_dipole_eV": "How far joining raises the film's levels against the substrate's, from where a common vacuum level puts them.", "standard_errors": "Rough allowances for tied endings, a field in a slab, charge in r²SCAN's bands or a semimetal's gap on the k-mesh. They aren't statistical, and leave out the method's own error."}, "search": ["the learned potential PET-MAD, with D3's dispersion, relaxed 32 placings of 2 pairs of endings, and has a work of separation of 2.46 J/m² for this one", "ZnIn₂Se₄ ends, before relaxing and in one cell of its face, in Se₂, ZnIn₂ at 1.6 Å, Se₃ at 3.0 Å (the cut goes through a plane of Se₃, and leaves it partly filled, with Se₂)", "TbHg ends, before relaxing and in one cell of its face, in Tb, Hg at 1.8 Å", "the potential has no spin, and was given Y in place of Tb"], "other_endings": [], "bonding": "shortest distance across 2.77 Å (Tb–Se, the film's atom first); contacts within 1.17 times their covalent radii and 0.7 Å of both atoms' shortest: Tb–Se 15.9 per nm² at 2.77–3.28 Å, Tb–Zn 3.8 per nm² at 2.95–3.41 Å, Tb–In 7.6 per nm² at 2.98–3.45 Å", "structure": {"cell_A": [[11.409, 0.0, 0.0], [0.0, 11.548, 0.0], [0.0, 0.0, 51.2]], "symbols": "Se Se Zn In In Se Se Se Se Zn In In Se Se Se Se Zn In In Se Se Se Se Zn In In Se Se Se Se Zn In In Se Se Se Se Zn In In Se Se Se Se Zn In In Se Se Se Se Zn In In Se Se Se Se Zn In In Se Se Se Se Zn In In Se Se Se Se Zn In In Se Se Se Se Zn In In Se Se Se Se Zn In In Se Se Se Se Zn In In Se Se Se Se Zn In In Se Se Se Se Zn In In Se Se Hg Tb Hg Tb Hg Tb Hg Tb Hg Tb Hg Tb Hg Tb Hg Tb Hg Tb Hg Tb Hg Tb Hg Tb Hg Tb Hg Tb Hg Tb Hg Tb Hg Tb Hg Tb Hg Tb Hg Tb Hg Tb Hg Tb Hg Tb Hg Tb Hg Tb Hg Tb Hg Tb Hg Tb Hg Tb Hg Tb Hg Tb Hg Tb Hg Tb Hg Tb Hg Tb Hg Tb Hg Tb Hg Tb Hg Tb Hg Tb", "substrate_atoms": 112, "positions_from_the_learned_potential_A": [[4.33, 10.2, 6.86], [1.54, 7.04, 6.91], [2.51, 6.18, 8.82], [3.22, 11.06, 8.91], [5.73, 8.53, 8.22], [1.35, 4.26, 9.78], [4.47, 1.53, 9.9], [4.18, 7.36, 10.06], [1.33, 9.95, 10.15], [5.71, 0.02, 11.44], [5.69, 5.77, 11.43], [2.84, 2.9, 11.42], [4.2, 10.03, 12.65], [1.62, 7.29, 12.78], [1.23, 1.52, 12.93], [4.35, 4.26, 13.05], [2.85, 5.77, 14.28], [2.85, 0.0, 14.28], [5.7, 8.66, 14.28], [1.35, 4.26, 15.51], [4.48, 1.52, 15.63], [4.08, 7.29, 15.78], [1.5, 10.03, 15.9], [5.7, 0.0, 17.13], [5.7, 5.77, 17.13], [2.85, 2.89, 17.13], [4.2, 10.03, 18.36], [1.62, 7.29, 18.48], [1.23, 1.52, 18.63], [4.35, 4.26, 18.75], [2.85, 5.77, 19.98], [2.85, 0.0, 19.98], [5.7, 8.66, 19.98], [1.35, 4.26, 21.21], [4.48, 1.52, 21.33], [4.08, 7.29, 21.48], [1.5, 10.03, 21.61], [5.7, 0.0, 22.83], [5.7, 5.77, 22.83], [2.85, 2.89, 22.83], [4.2, 10.03, 24.06], [1.62, 7.29, 24.18], [1.21, 1.51, 24.37], [4.27, 4.26, 24.48], [2.67, 5.66, 25.76], [2.8, 11.49, 25.65], [5.71, 8.66, 25.59], [1.37, 4.45, 27.48], [4.32, 1.27, 27.28], [4.05, 7.34, 27.08], [1.48, 9.96, 27.37], [0.54, 0.48, 28.45], [0.25, 6.41, 28.89], [2.95, 1.08, 29.55], [10.17, 10.58, 30.01], [4.03, 5.29, 30.25], [10.03, 10.2, 6.86], [7.24, 7.04, 6.91], [8.22, 6.18, 8.82], [8.92, 11.06, 8.91], [0.02, 8.53, 8.22], [7.06, 4.26, 9.78], [10.17, 1.53, 9.9], [9.88, 7.36, 10.06], [7.03, 9.95, 10.15], [0.01, 0.02, 11.44], [11.39, 5.77, 11.43], [8.54, 2.9, 11.42], [9.91, 10.03, 12.65], [7.33, 7.29, 12.78], [6.93, 1.52, 12.93], [10.06, 4.26, 13.05], [8.56, 5.77, 14.28], [8.56, 0.0, 14.28], [11.41, 8.66, 14.28], [7.05, 4.26, 15.51], [10.18, 1.52, 15.63], [9.79, 7.29, 15.78], [7.21, 10.03, 15.9], [11.41, 0.0, 17.13], [11.41, 5.77, 17.13], [8.56, 2.89, 17.13], [9.91, 10.03, 18.36], [7.33, 7.29, 18.48], [6.93, 1.52, 18.63], [10.06, 4.26, 18.75], [8.56, 5.77, 19.98], [8.56, 0.0, 19.98], [11.41, 8.66, 19.98], [7.05, 4.26, 21.21], [10.18, 1.52, 21.33], [9.79, 7.29, 21.48], [7.21, 10.03, 21.61], [11.41, 0.0, 22.83], [11.41, 5.77, 22.83], [8.56, 2.89, 22.83], [9.91, 10.03, 24.06], [7.33, 7.29, 24.18], [7.02, 1.47, 24.43], [10.08, 4.25, 24.48], [8.63, 5.78, 25.67], [8.79, 0.04, 25.78], [11.36, 8.59, 25.69], [6.67, 4.8, 26.66], [10.24, 1.67, 27.23], [9.73, 7.33, 27.27], [7.14, 10.07, 27.28], [4.9, 10.65, 28.64], [6.39, 6.61, 28.48], [6.96, 2.32, 27.54], [6.68, 0.41, 30.45], [7.61, 4.06, 30.27], [8.75, 7.31, 44.34], [9.9, 5.0, 42.63], [8.76, 7.29, 40.74], [9.9, 4.99, 38.83], [8.76, 7.3, 36.94], [9.9, 5.08, 35.04], [8.65, 7.71, 32.79], [9.85, 5.12, 31.54], [9.9, 10.77, 44.34], [11.04, 8.46, 42.63], [9.9, 10.76, 40.74], [11.04, 8.45, 38.83], [9.9, 10.76, 36.94], [11.07, 8.44, 34.94], [9.79, 10.77, 33.28], [11.17, 8.29, 31.24], [11.04, 2.69, 44.34], [0.77, 0.38, 42.63], [11.04, 2.67, 40.74], [0.77, 0.37, 38.83], [11.04, 2.68, 36.94], [0.78, 0.28, 35.04], [10.88, 2.58, 32.73], [0.91, 0.22, 31.52], [5.33, 8.46, 44.34], [6.47, 6.15, 42.63], [5.34, 8.45, 40.74], [6.47, 6.14, 38.83], [5.33, 8.45, 36.94], [6.52, 6.11, 35.08], [5.33, 8.43, 33.3], [6.3, 6.26, 31.56], [6.47, 0.38, 44.34], [7.62, 9.61, 42.63], [6.48, 0.36, 40.74], [7.62, 9.61, 38.83], [6.47, 0.37, 36.94], [7.58, 9.6, 35.06], [6.66, 0.51, 33.43], [7.58, 9.3, 30.0], [7.61, 3.84, 44.34], [8.76, 1.53, 42.63], [7.62, 3.83, 40.74], [8.76, 1.53, 38.83], [7.62, 3.83, 36.94], [8.92, 1.58, 35.07], [7.61, 3.72, 33.36], [9.13, 1.69, 29.84], [1.91, 9.61, 44.34], [3.05, 7.3, 42.63], [1.91, 9.6, 40.74], [3.05, 7.3, 38.83], [1.91, 9.61, 36.94], [3.07, 7.27, 35.08], [2.16, 9.16, 32.77], [3.18, 8.14, 29.59], [3.05, 1.53, 44.34], [4.19, 10.77, 42.63], [3.06, 1.52, 40.74], [4.19, 10.76, 38.83], [3.05, 1.53, 36.94], [4.14, 10.8, 35.08], [3.08, 1.58, 33.21], [4.46, 10.69, 31.6], [4.19, 5.0, 44.34], [5.33, 2.69, 42.63], [4.2, 4.98, 40.74], [5.33, 2.68, 38.83], [4.19, 4.99, 36.94], [5.31, 2.69, 35.08], [4.02, 4.9, 33.36], [5.22, 2.76, 31.22], [0.77, 6.15, 44.34], [1.91, 3.84, 42.63], [0.77, 6.14, 40.74], [1.91, 3.83, 38.83], [0.77, 6.14, 36.94], [1.7, 3.72, 34.92], [0.94, 6.11, 33.13], [1.58, 3.91, 30.22]], "relaxed_positions_A": [[4.33, 10.2, 6.86], [1.54, 7.04, 6.91], [2.51, 6.18, 8.82], [3.22, 11.06, 8.91], [5.73, 8.53, 8.22], [1.35, 4.26, 9.78], [4.47, 1.53, 9.9], [4.18, 7.36, 10.06], [1.33, 9.95, 10.15], [5.71, 0.02, 11.44], [5.69, 5.77, 11.43], [2.84, 2.9, 11.42], [4.2, 10.03, 12.65], [1.62, 7.29, 12.78], [1.23, 1.52, 12.93], [4.35, 4.26, 13.05], [2.85, 5.77, 14.28], [2.85, 0.0, 14.28], [5.7, 8.66, 14.28], [1.35, 4.26, 15.51], [4.48, 1.52, 15.63], [4.08, 7.29, 15.78], [1.5, 10.03, 15.9], [5.7, 0.0, 17.13], [5.7, 5.77, 17.13], [2.85, 2.89, 17.13], [4.2, 10.03, 18.36], [1.62, 7.29, 18.48], [1.23, 1.52, 18.63], [4.35, 4.26, 18.75], [2.85, 5.77, 19.98], [2.85, 0.0, 19.98], [5.7, 8.66, 19.98], [1.35, 4.26, 21.21], [4.48, 1.52, 21.33], [4.08, 7.29, 21.48], [1.5, 10.03, 21.61], [5.7, 0.0, 22.83], [5.7, 5.77, 22.83], [2.85, 2.89, 22.83], [4.2, 10.03, 24.06], [1.62, 7.29, 24.18], [1.21, 1.51, 24.35], [4.26, 4.28, 24.47], [2.65, 5.66, 25.83], [2.81, 11.49, 25.66], [5.73, 8.68, 25.61], [1.39, 4.43, 27.53], [4.34, 1.26, 27.27], [4.09, 7.34, 27.09], [1.51, 9.92, 27.36], [0.54, 0.39, 28.47], [0.24, 6.43, 28.89], [2.89, 1.28, 29.53], [10.18, 10.52, 29.97], [4.09, 5.36, 30.18], [10.03, 10.2, 6.86], [7.24, 7.04, 6.91], [8.22, 6.18, 8.82], [8.92, 11.06, 8.91], [0.02, 8.53, 8.22], [7.06, 4.26, 9.78], [10.17, 1.53, 9.9], [9.88, 7.36, 10.06], [7.03, 9.95, 10.15], [0.01, 0.02, 11.44], [11.39, 5.77, 11.43], [8.54, 2.9, 11.42], [9.91, 10.03, 12.65], [7.33, 7.29, 12.78], [6.93, 1.52, 12.93], [10.06, 4.26, 13.05], [8.56, 5.77, 14.28], [8.56, 0.0, 14.28], [11.41, 8.66, 14.28], [7.05, 4.26, 15.51], [10.18, 1.52, 15.63], [9.79, 7.29, 15.78], [7.21, 10.03, 15.9], [11.41, 0.0, 17.13], [11.41, 5.77, 17.13], [8.56, 2.89, 17.13], [9.91, 10.03, 18.36], [7.33, 7.29, 18.48], [6.93, 1.52, 18.63], [10.06, 4.26, 18.75], [8.56, 5.77, 19.98], [8.56, 0.0, 19.98], [11.41, 8.66, 19.98], [7.05, 4.26, 21.21], [10.18, 1.52, 21.33], [9.79, 7.29, 21.48], [7.21, 10.03, 21.61], [11.41, 0.0, 22.83], [11.41, 5.77, 22.83], [8.56, 2.89, 22.83], [9.91, 10.03, 24.06], [7.33, 7.29, 24.18], [7.03, 1.45, 24.42], [10.1, 4.23, 24.47], [8.64, 5.76, 25.68], [8.81, 0.02, 25.82], [11.36, 8.59, 25.7], [6.67, 4.77, 26.62], [10.26, 1.65, 27.24], [9.72, 7.33, 27.25], [7.13, 10.08, 27.3], [4.81, 10.67, 28.66], [6.41, 6.56, 28.47], [7.0, 2.32, 27.51], [6.66, 0.39, 30.44], [7.63, 4.05, 30.21], [8.73, 7.31, 44.3], [9.88, 5.0, 42.59], [8.74, 7.29, 40.7], [9.88, 4.99, 38.79], [8.74, 7.3, 36.9], [9.84, 5.1, 35.03], [8.64, 7.71, 32.79], [9.83, 5.09, 31.54], [9.87, 10.77, 44.3], [11.02, 8.46, 42.59], [9.88, 10.76, 40.7], [11.02, 8.45, 38.79], [9.88, 10.76, 36.9], [11.04, 8.41, 34.95], [9.87, 10.71, 33.26], [11.18, 8.26, 31.3], [11.01, 2.69, 44.3], [0.75, 0.38, 42.59], [11.02, 2.67, 40.7], [0.75, 0.37, 38.79], [11.02, 2.68, 36.9], [0.8, 0.25, 35.01], [10.91, 2.59, 32.71], [0.9, 0.26, 31.51], [5.31, 8.46, 44.3], [6.45, 6.15, 42.59], [5.32, 8.45, 40.7], [6.45, 6.15, 38.79], [5.31, 8.45, 36.9], [6.48, 6.15, 35.06], [5.33, 8.43, 33.2], [6.34, 6.23, 31.56], [6.45, 0.38, 44.3], [7.59, 9.62, 42.59], [6.46, 0.37, 40.7], [7.59, 9.61, 38.79], [6.45, 0.37, 36.9], [7.56, 9.62, 34.97], [6.57, 0.58, 33.43], [7.56, 9.28, 30.03], [7.59, 3.84, 44.3], [8.73, 1.53, 42.59], [7.6, 3.83, 40.7], [8.74, 1.53, 38.79], [7.59, 3.84, 36.9], [8.97, 1.61, 34.95], [7.52, 3.74, 33.34], [9.09, 1.63, 29.86], [1.89, 9.62, 44.3], [3.03, 7.31, 42.59], [1.89, 9.6, 40.7], [3.03, 7.3, 38.79], [1.89, 9.61, 36.9], [3.06, 7.28, 34.98], [2.11, 9.24, 32.81], [3.13, 8.16, 29.61], [3.03, 1.53, 44.3], [4.17, 10.77, 42.59], [3.03, 1.52, 40.7], [4.17, 10.76, 38.79], [3.03, 1.53, 36.9], [4.14, 10.78, 35.07], [3.11, 1.6, 33.23], [4.42, 10.71, 31.58], [4.17, 5.0, 44.3], [5.31, 2.69, 42.59], [4.18, 4.98, 40.7], [5.31, 2.68, 38.79], [4.17, 4.99, 36.9], [5.29, 2.71, 35.1], [4.01, 4.86, 33.36], [5.21, 2.77, 31.18], [0.75, 6.15, 44.3], [1.89, 3.84, 42.59], [0.75, 6.14, 40.7], [1.89, 3.84, 38.79], [0.75, 6.15, 36.9], [1.65, 3.7, 34.86], [0.95, 6.09, 33.07], [1.63, 4.09, 30.39]], "largest_force_eV_per_A": 0.037}, "notes_on_the_results": {"warnings": ["ZnIn₂Se₄'s bare levels, and so the dipole, are those of its partly filled plane, and may be far from a real surface's. So may the line-up, where the crystals hardly bond.", "The Fermi level has reached r²SCAN's own conduction band, whose carriers hold it back, so the barriers are less sure. The edges are read just behind the relaxed atoms.", "The joined cell has rearranged, moving an atom of Se in ZnIn₂Se₄ by 3.5 Å and an atom of Tb in TbHg by 1.9 Å, and another search could end elsewhere.", "The crystals have begun to react or mix, and the values include that. These atoms have lost at least half of their shortest bonds to their own crystal, and are bonded to the other: 1 In of ZnIn₂Se₄ (from Se to Tb), 3 Se of ZnIn₂Se₄ (from In to Tb) and 2 Tb of TbHg (from Hg to Se)."]}, "run_times": ["structure search with the learned potential PET-MAD and D3 (192 atoms): 334 s on 16 vCPUs (Intel Xeon).", "r²SCAN+rVV10 potentials and edges of a bulk crystal in our DFT code (7 atoms): 6 s on 16 vCPUs (AMD EPYC).", "HSE06 band edges of a bulk crystal in our DFT code (7 atoms): 12 s on 16 vCPUs (AMD EPYC).", "r²SCAN+rVV10 relaxation of a slab in our DFT code, 3 runs (80 to 192 atoms): 62 to 1,304 s each on 16 vCPUs (AMD EPYC).", "r²SCAN+rVV10 single point of a slab in our DFT code (192 atoms): 1,604 s on 60 vCPUs (Intel Xeon).", "r²SCAN+rVV10 single point of a slab in our DFT code, 2 runs (80 to 112 atoms): 97 to 350 s each on 16 vCPUs (AMD EPYC)."]}